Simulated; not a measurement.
{"material": "P6₃/mmc NbSe₂(0001) on P6₃/m Si₃N₄(10-10)", "family": "metals on semiconductors and insulators", "design": {"substrate": "Si3N4", "film": "NbSe2", "fit": 1}, "method": "One abrupt interface between two stoichiometric slabs in vacuum, at 0 K, with the film strained to the substrate. Indices are on the axes of each space group's standard setting. Each crystal was relaxed beforehand in r²SCAN+rVV10 in VASP. The learned potential PET-MAD ranked its faces and endings, and with D3 chose the arrangement, and but for magnetic metals and some other magnets set the film's thinning and inner displacements and each slab's far face, which DFT holds as they are. r²SCAN+rVV10 in our DFT code (PAW, 480 eV, dipole correction) relaxed up to 6 Å on each side of the interface, and the same atoms of each slab alone, for up to three pairs of endings. The values are those of the pair with the highest work of separation less the cost of its two cuts, which is the potential's less what the bare slabs gain in DFT. Band edges are those of the unstrained bulk crystals in HSE06, plus any spin–orbit shift from r²SCAN in VASP, lined up by the atoms' potentials in each slab's middle, and followed to the interface along any field there.", "check_against_measurements": {"summary": "The barriers were compared with published measurements on 249 pairs, whatever face was measured and with a pair's two barriers related by its measured gap, and were 0.45 eV off for electrons and 0.53 for holes (root mean square), with the largest misses on wide gaps. Their differences between two substrates under one metal beat predicting none, though for electrons only narrowly without the gaps of over 5 eV, but those between two metals on one substrate didn't: they were 0.44 eV off against 0.38, though 70% of those measured at 0.2 eV or more had the right sign. The works were compared with those of 62 pairs, mostly from liquid drops on ceramics or glass and then raised by 28% (the median by which the solid metals' calculated surface energies exceed their liquids' measured surface tensions), and were 0.76 J/m² too high on average, most of all on nitrides, SiC and diamond, and their differences were worse than predicting none (1.04 against 0.54 J/m²). The dipole is unchecked. Where two metals' barriers were calculated to differ by 0.65 eV or more, the measured difference was typically a third of that, so a ranking of metals is the calculation's, and may not hold in real contacts. The 25 electron barriers that were calculated at 0.6 eV or less, with 1.5 eV or more for holes, were 0.5 eV too low on average. About a fifth of the library was added after this comparison: most of its magnets, ordered alloys and semimetals, every crystal of over 24 atoms, and those with Pr, Nd or a noble gas. Eleven electron barriers with those metals, seven of them Cr's, were then 0.77 eV off, or 0.43 without Cr on BN, which was 2.2 eV too low. Three more were stopped unfinished.", "properties": {"electron barrier": {"bar": "missed, with an error in a change of substrate of 0.63 eV, against a bar of 0.40 and 1.31 for predicting no change", "least_change_taken_as_resolved": "0.65 eV"}, "hole barrier": {"bar": "missed, with an error in a change of substrate of 0.80 eV, against a bar of 0.40 and 1.71 for predicting no change", "least_change_taken_as_resolved": "0.8 eV"}}, "failed": {"a barrier's change between two metals on one substrate": "an error of 0.44 eV, against a bar of 0.40 and 0.38 for predicting no change", "work of separation": "an error in a change of 1.04 J/m², against a bar of 0.45 and 0.54 for predicting no change"}}, "known_limit": "Against measurements of liquid metals on crystals with a gap, this method's works of separation did worse than predicting no change. They are those of ideal, clean faces, and can be many times the measured ones, above all on diamond, SiC and nitrides.", "warnings": ["Nothing tests how far the two crystals would react in time, or whether this interface could be grown. Other faces, endings or oxygen contents can give very different values."], "caution": "Some of these results are doubtful; see the notes after them.", "substrate": {"formula": "Si3N4", "space_group": "P6_3/m", "lattice_lengths_A": [7.597, 7.597, 2.903], "face": "(10-10)", "cells_in_the_ending": 1, "outer_planes_before_relaxing": "Si, N₃ at 0.6 Å, Si at 1.1 Å, Si at 1.5 Å", "on_the_relaxed_bare_face": "each element's outermost atom lies at a depth of 0.0 Å for N and 0.1 Å for Si", "hse06_gap_eV": 5.79, "r2scan_rvv10_gap_without_spin_orbit_coupling_eV": 4.97, "spin_orbit_coupling_included": false, "bare_ionisation_energy_eV": 7.53, "bare_electron_affinity_eV": 1.74}, "film": {"formula": "NbSe2", "space_group": "P6_3/mmc", "lattice_lengths_A": [3.467, 3.467, 12.687], "face": "(0001)", "cells_in_the_ending": 1, "outer_planes_before_relaxing": "Se, Nb at 1.7 Å", "on_the_relaxed_bare_face": "each element's outermost atom lies at a depth of 0.0 Å for Se and 1.7 Å for Nb", "note": "The lattice lengths are the unstrained crystal's, and the bare levels the strained film's.", "bare_work_function_eV": 5.7}, "fit": "9 cells of NbSe₂(0001) on 4 of Si₃N₄(10-10), with [1-100] along [0001], in 88.2 Å² and 222 atoms; the film is strained by −2.6% and −3.3% in the plane and +1.8% along its normal", "values": {"electron_barrier_eV": 4.82, "hole_barrier_eV": 0.97, "work_of_separation_J_per_m2": 0.81, "shortest_distance_across_A": 2.45, "interface_dipole_eV": -0.86}, "standard_errors": {"electron_barrier_eV": 0.11, "hole_barrier_eV": 0.11, "interface_dipole_eV": 0.11}, "definitions": {"electron_barrier_eV": "The substrate's conduction edge less the Fermi level.", "hole_barrier_eV": "The Fermi level less the substrate's valence edge.", "work_of_separation_J_per_m2": "The energy to part the interface into two relaxed slabs, with the film still strained.", "shortest_distance_across_A": "The shortest distance between an atom of the substrate and one of the film.", "interface_dipole_eV": "How far joining raises the film's levels against the substrate's, from where a common vacuum level puts them.", "standard_errors": "Rough allowances for tied endings, a field in a slab, charge in r²SCAN's bands or a semimetal's gap on the k-mesh. They aren't statistical, and leave out the method's own error."}, "search": ["the learned potential PET-MAD, with D3's dispersion, relaxed 32 placings, and has a work of separation of 0.91 J/m² for this one", "Si₃N₄ ends, before relaxing and in one cell of its face, in Si, N₃ at 0.6 Å, Si at 1.1 Å, Si at 1.5 Å", "NbSe₂ ends, before relaxing and in one cell of its face, in Se, Nb at 1.7 Å"], "other_endings": [], "bonding": "shortest distance across 2.45 Å (Se–Si, the film's atom first); contacts within 1.17 times their covalent radii and 0.7 Å of both atoms' shortest: Se–Si 4.5 per nm² at 2.45–2.64 Å", "structure": {"cell_A": [[-5.805, 0.0, 0.0], [-2.903, -15.194, 0.0], [0.0, 0.0, 43.2]], "symbols": "Si N N N Si Si N N Si Si N N N Si Si N N N Si Si N N Si Si N N N Si Si N N N Si Si N N Si Si N N N Si Si N N N Si Si N N Si Si N N N Si Si N N N Si Si N N Si Si N N N Si Si N N N Si Si N N Si Si N N N Si Si N N N Si Si N N Si Si N N N Si Si N N N Si Si N N Si Si N N N Si Si N N N Si Si N N Si Si N N N Si Si N N N Si Si N N Si Si N N N Si Si N N N Si Si N N Si Si N N N Si Si N N N Si Si N N Si Si N N N Si Se Nb Se Se Nb Se Se Nb Se Se Nb Se Se Nb Se Se Nb Se Se Nb Se Se Nb Se Se Nb Se Se Nb Se Se Nb Se Se Nb Se Se Nb Se Se Nb Se Se Nb Se Se Nb Se Se Nb Se Se Nb Se", "substrate_atoms": 168, "positions_from_the_learned_potential_A": [[-5.08, -0.23, 6.75], [-3.63, -3.8, 6.57], [-3.63, -1.03, 6.68], [-5.08, -6.21, 6.87], [-3.63, -5.27, 7.27], [-3.63, -2.59, 7.64], [-5.08, -2.32, 8.59], [-3.63, -5.25, 9.03], [-5.08, -5.19, 9.97], [-5.08, -2.2, 10.33], [-3.63, -1.36, 10.77], [-5.08, -6.58, 10.99], [-5.08, -3.79, 11.0], [-3.63, -7.38, 11.48], [-5.08, -4.01, 12.72], [-3.63, -0.0, 13.2], [-3.63, -4.82, 13.22], [-5.08, -2.43, 13.42], [-3.63, -1.59, 13.87], [-3.63, -6.22, 14.24], [-5.08, -6.19, 15.19], [-3.63, -1.41, 15.59], [-5.08, -1.38, 16.54], [-5.08, -6.0, 16.91], [-3.63, -5.17, 17.36], [-5.08, -2.78, 17.56], [-5.08, -7.6, 17.58], [-3.63, -3.58, 18.06], [-5.08, -0.22, 19.3], [-3.63, -3.8, 19.77], [-3.63, -1.02, 19.78], [-5.08, -6.23, 19.98], [-3.63, -5.39, 20.44], [-3.63, -2.41, 20.81], [-5.09, -2.36, 21.73], [-3.63, -5.24, 22.15], [-5.07, -5.11, 23.11], [-5.09, -2.3, 23.48], [-3.63, -1.42, 23.83], [-5.04, -6.61, 24.08], [-5.1, -3.82, 24.14], [-3.62, -7.45, 24.48], [-2.18, -0.23, 6.75], [-6.53, -3.8, 6.57], [-0.73, -1.03, 6.68], [-2.18, -6.21, 6.87], [-6.53, -5.27, 7.27], [-0.73, -2.59, 7.64], [-2.18, -2.32, 8.59], [-6.53, -5.25, 9.03], [-2.18, -5.19, 9.97], [-2.18, -2.2, 10.33], [-0.73, -1.36, 10.77], [-2.18, -6.58, 10.99], [-2.18, -3.79, 11.0], [-6.53, -7.38, 11.48], [-2.18, -4.01, 12.72], [-0.73, -0.0, 13.2], [-6.53, -4.82, 13.22], [-2.18, -2.43, 13.42], [-0.73, -1.59, 13.87], [-6.53, -6.22, 14.24], [-2.18, -6.19, 15.19], [-0.73, -1.41, 15.59], [-2.18, -1.38, 16.54], [-2.18, -6.0, 16.91], [-6.53, -5.17, 17.36], [-2.18, -2.78, 17.56], [-2.18, -7.6, 17.58], [-0.73, -3.58, 18.06], [-2.18, -0.22, 19.3], [-6.53, -3.81, 19.77], [-0.73, -1.02, 19.77], [-2.18, -6.23, 19.98], [-6.53, -5.4, 20.45], [-0.73, -2.42, 20.79], [-2.16, -2.36, 21.73], [-6.53, -5.28, 22.17], [-2.18, -5.12, 23.12], [-2.16, -2.3, 23.48], [-0.73, -1.39, 23.96], [-2.21, -6.62, 24.07], [-2.15, -3.82, 24.15], [-6.53, -7.35, 24.43], [-5.08, -7.83, 6.75], [-3.63, -11.4, 6.57], [-3.63, -8.63, 6.68], [-5.08, -13.8, 6.87], [-3.63, -12.86, 7.27], [-3.63, -10.19, 7.64], [-5.08, -9.92, 8.59], [-3.63, -12.85, 9.03], [-5.08, -12.78, 9.97], [-5.08, -9.79, 10.33], [-3.63, -8.96, 10.77], [-5.08, -14.18, 10.99], [-5.08, -11.39, 11.0], [-3.63, -14.98, 11.48], [-5.08, -11.61, 12.72], [-3.63, -7.6, 13.2], [-3.63, -12.42, 13.22], [-5.08, -10.03, 13.42], [-3.63, -9.19, 13.87], [-3.63, -13.82, 14.24], [-5.08, -13.79, 15.19], [-3.63, -9.0, 15.59], [-5.08, -8.97, 16.54], [-5.08, -13.6, 16.91], [-3.63, -12.77, 17.36], [-5.08, -10.37, 17.56], [-5.08, -15.19, 17.58], [-3.63, -11.18, 18.06], [-5.08, -7.81, 19.3], [-3.63, -11.4, 19.79], [-3.63, -8.62, 19.78], [-5.08, -13.83, 19.99], [-3.63, -13.0, 20.47], [-3.63, -10.01, 20.82], [-5.08, -9.94, 21.76], [-3.63, -12.89, 22.2], [-5.09, -12.74, 23.16], [-5.09, -9.9, 23.51], [-3.63, -9.04, 23.94], [-5.1, -14.22, 24.16], [-5.12, -11.42, 24.17], [-3.63, -15.0, 24.53], [-2.18, -7.83, 6.75], [-6.53, -11.4, 6.57], [-6.53, -8.63, 6.68], [-7.98, -13.8, 6.87], [-6.53, -12.86, 7.27], [-6.53, -10.19, 7.64], [-2.18, -9.92, 8.59], [-6.53, -12.85, 9.03], [-7.98, -12.78, 9.97], [-2.18, -9.79, 10.33], [-6.53, -8.96, 10.77], [-7.98, -14.18, 10.99], [-2.18, -11.39, 11.0], [-6.53, -14.98, 11.48], [-7.98, -11.61, 12.72], [-6.53, -7.6, 13.2], [-6.53, -12.42, 13.22], [-2.18, -10.03, 13.42], [-6.53, -9.19, 13.87], [-6.53, -13.82, 14.24], [-7.98, -13.79, 15.19], [-6.53, -9.0, 15.59], [-2.18, -8.97, 16.54], [-7.98, -13.6, 16.91], [-6.53, -12.77, 17.36], [-2.18, -10.37, 17.56], [-7.98, -15.19, 17.58], [-6.53, -11.18, 18.06], [-2.18, -7.81, 19.3], [-6.53, -11.4, 19.78], [-6.53, -8.62, 19.78], [-7.98, -13.83, 19.99], [-6.53, -13.0, 20.46], [-6.53, -10.01, 20.82], [-2.17, -9.94, 21.76], [-6.53, -12.89, 22.18], [-7.97, -12.74, 23.16], [-2.17, -9.9, 23.51], [-6.53, -8.96, 23.96], [-7.96, -14.22, 24.17], [-7.95, -11.42, 24.17], [-6.53, -15.08, 24.48], [-4.56, -12.96, 36.63], [-2.62, -12.96, 34.93], [-4.56, -12.96, 33.24], [-3.59, -14.69, 30.25], [-2.62, -12.92, 28.62], [-3.63, -14.67, 26.93], [-7.47, -14.64, 36.63], [-5.53, -14.65, 34.93], [-7.47, -14.65, 33.24], [-3.59, -1.18, 30.23], [-5.58, -14.58, 28.63], [-3.61, -0.94, 26.82], [-4.56, -2.83, 36.63], [-2.62, -2.83, 34.93], [-4.56, -2.83, 33.24], [-3.63, -4.48, 30.2], [-2.65, -2.84, 28.45], [-3.6, -4.52, 26.8], [-1.66, -1.14, 36.63], [-5.53, -1.14, 34.93], [-1.66, -1.14, 33.24], [-0.73, -2.88, 30.2], [-5.53, -1.19, 28.55], [-0.68, -2.85, 26.84], [-4.56, -6.2, 36.63], [-2.62, -6.2, 34.93], [-4.56, -6.2, 33.24], [-3.59, -7.86, 30.24], [-2.65, -6.15, 28.53], [-3.61, -7.87, 26.88], [-1.66, -4.51, 36.63], [-5.53, -4.52, 34.93], [-1.66, -4.52, 33.24], [-6.51, -6.18, 30.22], [-5.53, -4.53, 28.47], [-6.53, -6.35, 26.82], [-4.56, -9.58, 36.63], [-2.62, -9.58, 34.93], [-4.56, -9.58, 33.24], [-3.58, -11.27, 30.36], [-2.63, -9.63, 28.61], [-3.62, -11.28, 26.94], [-1.66, -7.89, 36.63], [-5.53, -7.89, 34.93], [-1.66, -7.89, 33.24], [-6.52, -9.58, 30.34], [-5.56, -7.93, 28.61], [-6.49, -9.67, 26.98], [-7.47, -11.27, 36.63], [-5.53, -11.27, 34.93], [-7.47, -11.27, 33.24], [-6.53, -12.96, 30.37], [-5.53, -11.29, 28.68], [-6.5, -12.89, 26.94]], "relaxed_positions_A": [[-5.08, -0.23, 6.75], [-3.63, -3.8, 6.57], [-3.63, -1.03, 6.68], [-5.08, -6.21, 6.87], [-3.63, -5.27, 7.27], [-3.63, -2.59, 7.64], [-5.08, -2.32, 8.59], [-3.63, -5.25, 9.03], [-5.08, -5.19, 9.97], [-5.08, -2.2, 10.33], [-3.63, -1.36, 10.77], [-5.08, -6.58, 10.99], [-5.08, -3.79, 11.0], [-3.63, -7.38, 11.48], [-5.08, -4.01, 12.72], [-3.63, 0.0, 13.2], [-3.63, -4.82, 13.22], [-5.08, -2.43, 13.42], [-3.63, -1.59, 13.87], [-3.63, -6.22, 14.24], [-5.08, -6.19, 15.19], [-3.63, -1.41, 15.59], [-5.08, -1.38, 16.54], [-5.08, -6.0, 16.91], [-3.63, -5.17, 17.36], [-5.08, -2.78, 17.56], [-5.08, -7.6, 17.58], [-3.63, -3.58, 18.06], [-5.08, -0.22, 19.3], [-3.63, -3.8, 19.77], [-3.63, -1.02, 19.78], [-5.08, -6.23, 19.98], [-3.63, -5.39, 20.44], [-3.63, -2.41, 20.81], [-5.09, -2.36, 21.74], [-3.63, -5.24, 22.16], [-5.07, -5.12, 23.13], [-5.09, -2.29, 23.48], [-3.63, -1.42, 23.85], [-5.05, -6.61, 24.12], [-5.1, -3.81, 24.16], [-3.63, -7.45, 24.51], [-2.18, -0.23, 6.75], [-6.53, -3.8, 6.57], [-0.73, -1.03, 6.68], [-2.18, -6.21, 6.87], [-6.53, -5.27, 7.27], [-0.73, -2.59, 7.64], [-2.18, -2.32, 8.59], [-6.53, -5.25, 9.03], [-2.18, -5.19, 9.97], [-2.18, -2.2, 10.33], [-0.73, -1.36, 10.77], [-2.18, -6.58, 10.99], [-2.18, -3.79, 11.0], [-6.53, -7.38, 11.48], [-2.18, -4.01, 12.72], [-0.73, 0.0, 13.2], [-6.53, -4.82, 13.22], [-2.18, -2.43, 13.42], [-0.73, -1.59, 13.87], [-6.53, -6.22, 14.24], [-2.18, -6.19, 15.19], [-0.73, -1.41, 15.59], [-2.18, -1.38, 16.54], [-2.18, -6.0, 16.91], [-6.53, -5.17, 17.36], [-2.18, -2.78, 17.56], [-2.18, -7.6, 17.58], [-0.73, -3.58, 18.06], [-2.18, -0.22, 19.3], [-6.53, -3.81, 19.77], [-0.73, -1.03, 19.77], [-2.18, -6.23, 19.98], [-6.53, -5.4, 20.45], [-0.73, -2.42, 20.8], [-2.17, -2.36, 21.74], [-6.53, -5.28, 22.18], [-2.18, -5.13, 23.13], [-2.16, -2.29, 23.48], [-0.73, -1.39, 23.97], [-2.21, -6.61, 24.11], [-2.15, -3.82, 24.16], [-6.53, -7.35, 24.44], [-5.08, -7.83, 6.75], [-3.63, -11.4, 6.57], [-3.63, -8.63, 6.68], [-5.08, -13.8, 6.87], [-3.63, -12.86, 7.27], [-3.63, -10.19, 7.64], [-5.08, -9.92, 8.59], [-3.63, -12.85, 9.03], [-5.08, -12.78, 9.97], [-5.08, -9.79, 10.33], [-3.63, -8.96, 10.77], [-5.08, -14.18, 10.99], [-5.08, -11.39, 11.0], [-3.63, -14.98, 11.48], [-5.08, -11.61, 12.72], [-3.63, -7.6, 13.2], [-3.63, -12.42, 13.22], [-5.08, -10.03, 13.42], [-3.63, -9.19, 13.87], [-3.63, -13.82, 14.24], [-5.08, -13.79, 15.19], [-3.63, -9.0, 15.59], [-5.08, -8.97, 16.54], [-5.08, -13.6, 16.91], [-3.63, -12.77, 17.36], [-5.08, -10.37, 17.56], [-5.08, -15.19, 17.58], [-3.63, -11.18, 18.06], [-5.08, -7.81, 19.3], [-3.63, -11.4, 19.79], [-3.63, -8.62, 19.78], [-5.08, -13.82, 19.99], [-3.63, -13.0, 20.47], [-3.63, -10.0, 20.83], [-5.09, -9.94, 21.77], [-3.63, -12.89, 22.21], [-5.09, -12.75, 23.17], [-5.09, -9.89, 23.52], [-3.63, -9.03, 23.96], [-5.1, -14.22, 24.19], [-5.12, -11.42, 24.18], [-3.63, -15.0, 24.55], [-2.18, -7.83, 6.75], [-6.53, -11.4, 6.57], [-6.53, -8.63, 6.68], [-7.98, -13.8, 6.87], [-6.53, -12.86, 7.27], [-6.53, -10.19, 7.64], [-2.18, -9.92, 8.59], [-6.53, -12.85, 9.03], [-7.98, -12.78, 9.97], [-2.18, -9.79, 10.33], [-6.53, -8.96, 10.77], [-7.98, -14.18, 10.99], [-2.18, -11.39, 11.0], [-6.53, -14.98, 11.48], [-7.98, -11.61, 12.72], [-6.53, -7.6, 13.2], [-6.53, -12.42, 13.22], [-2.18, -10.03, 13.42], [-6.53, -9.19, 13.87], [-6.53, -13.82, 14.24], [-7.98, -13.79, 15.19], [-6.53, -9.0, 15.59], [-2.18, -8.97, 16.54], [-7.98, -13.6, 16.91], [-6.53, -12.77, 17.36], [-2.18, -10.37, 17.56], [-7.98, -15.19, 17.58], [-6.53, -11.18, 18.06], [-2.18, -7.81, 19.3], [-6.53, -11.4, 19.78], [-6.53, -8.62, 19.78], [-7.98, -13.82, 19.99], [-6.53, -13.0, 20.46], [-6.53, -10.01, 20.82], [-2.17, -9.94, 21.77], [-6.53, -12.89, 22.19], [-7.97, -12.75, 23.17], [-2.17, -9.89, 23.52], [-6.53, -8.96, 23.97], [-7.96, -14.22, 24.19], [-7.94, -11.42, 24.19], [-6.53, -15.07, 24.48], [-4.56, -12.97, 36.73], [-2.62, -12.97, 35.02], [-4.56, -12.97, 33.34], [-3.55, -14.7, 30.25], [-2.62, -12.85, 28.66], [-3.59, -14.67, 26.98], [-7.46, -14.66, 36.73], [-5.52, -14.66, 35.02], [-7.46, -14.66, 33.34], [-3.58, -1.18, 30.24], [-5.54, -14.58, 28.68], [-3.58, -0.98, 26.86], [-4.56, -2.84, 36.73], [-2.62, -2.84, 35.02], [-4.56, -2.84, 33.34], [-3.64, -4.5, 30.28], [-2.68, -2.92, 28.5], [-3.62, -4.53, 26.79], [-1.65, -1.15, 36.73], [-5.52, -1.16, 35.02], [-1.65, -1.16, 33.34], [-0.74, -2.87, 30.25], [-5.52, -1.27, 28.57], [-0.71, -2.86, 26.85], [-4.56, -6.22, 36.73], [-2.62, -6.22, 35.02], [-4.56, -6.22, 33.34], [-3.55, -7.88, 30.24], [-2.65, -6.1, 28.57], [-3.57, -7.89, 26.92], [-1.65, -4.53, 36.73], [-5.52, -4.53, 35.02], [-1.65, -4.53, 33.34], [-6.51, -6.19, 30.23], [-5.54, -4.48, 28.52], [-6.51, -6.34, 26.88], [-4.56, -9.6, 36.73], [-2.62, -9.6, 35.02], [-4.56, -9.6, 33.34], [-3.6, -11.28, 30.42], [-2.62, -9.73, 28.65], [-3.63, -11.29, 26.94], [-1.65, -7.91, 36.73], [-5.52, -7.91, 35.02], [-1.65, -7.91, 33.34], [-6.5, -9.56, 30.37], [-5.51, -7.93, 28.66], [-6.47, -9.66, 27.01], [-7.46, -11.28, 36.73], [-5.52, -11.29, 35.02], [-7.46, -11.28, 33.34], [-6.52, -12.99, 30.41], [-5.57, -11.31, 28.73], [-6.49, -12.91, 26.97]], "largest_force_eV_per_A": 0.078}, "notes_on_the_results": {"warnings": ["The slab of Si₃N₄ carries a field, by which its levels are put 0.71 eV higher at the interface than in its middle. The values are less sure for that.", "Alone, the slab of Si₃N₄ has states deep in its gap, as a face that isn't fully reconstructed does. Its bare levels, the dipole and the work may therefore be far from a real surface's, and so may the line-up where the crystals hardly bond."]}, "run_times": ["structure search with the learned potential PET-MAD and D3 (222 atoms): 642 s on 16 vCPUs (AMD EPYC).", "r²SCAN+rVV10 potentials and edges of a bulk crystal in our DFT code (14 atoms): 7 s on 16 vCPUs (AMD EPYC).", "HSE06 band edges of a bulk crystal in our DFT code (14 atoms): 12 s on 16 vCPUs (AMD EPYC).", "r²SCAN+rVV10 relaxation of a slab in our DFT code, 3 runs (54 to 222 atoms): 161 to 1,405 s each on 16 vCPUs (Intel Xeon).", "r²SCAN+rVV10 single point of a slab in our DFT code, 3 runs (54 to 222 atoms): 32 to 1,144 s each on 16 vCPUs (Intel Xeon)."]}